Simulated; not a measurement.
{"material": "P6/mmm TaB₂(0001) on P-3m1 La₂O₂Se(0001)", "family": "metals on semiconductors and insulators", "design": {"substrate": "La2O2Se", "film": "TaB2", "fit": 1}, "method": "One abrupt interface between two stoichiometric slabs in vacuum, at 0 K, with the film strained to the substrate. Each crystal was relaxed beforehand in r²SCAN+rVV10 in VASP. The learned potential PET-MAD ranked its faces and endings, and with D3 chose the arrangement, and but for a ferromagnet set the film's thinning and inner displacements and each slab's far face, which DFT holds as they are. r²SCAN+rVV10 in our DFT code (PAW, 480 eV, dipole correction) relaxed up to 6 Å on each side of the interface, and the same atoms of each slab alone, for up to three pairs of endings. The values are those of the pair with the highest work of separation less what its two cuts cost in the potential. Band edges are those of the unstrained bulk crystals in HSE06, plus any spin–orbit shift from r²SCAN in VASP, lined up by the atoms' potentials in each slab's middle, and followed to the interface along any field there.", "check_against_measurements": {"summary": "The barriers were compared with published measurements on 249 pairs, whatever face was measured and with a pair's two barriers related by its measured gap, and were 0.45 eV off for electrons and 0.53 for holes (root mean square), with the largest misses on wide gaps. Their differences between two substrates under one metal beat predicting none, though for electrons only narrowly without the gaps of over 5 eV, but those between two metals on one substrate didn't: they were 0.44 eV off against 0.38, though 70% of those measured at 0.2 eV or more had the right sign. The works were compared with those of 62 pairs, mostly from liquid drops on ceramics or glass and then raised by 28% (the median by which the solid metals' calculated surface energies exceed their liquids' measured surface tensions), and were 0.76 J/m² too high on average, most of all on nitrides, SiC and diamond, and their differences were worse than predicting none (1.04 against 0.54 J/m²). The dipole is unchecked. Where two metals' barriers were calculated to differ by 0.65 eV or more, the measured difference was typically a third of that, so a ranking of metals is the calculation's, and may not hold in real contacts. The 25 electron barriers that were calculated at 0.6 eV or less, with 1.5 eV or more for holes, were 0.5 eV too low on average. About a fifth of the library was added after this comparison: most of its magnets, ordered alloys and semimetals, every crystal of over 24 atoms, and those with Pr, Nd or a noble gas. Eleven electron barriers with those metals, seven of them Cr's, were then 0.77 eV off, or 0.43 without Cr on BN, which was 2.2 eV too low. Three more were stopped unfinished.", "properties": {"electron barrier": {"bar": "missed, with an error in a change of substrate of 0.63 eV, against a bar of 0.40 and 1.31 for predicting no change", "least_change_taken_as_resolved": "0.65 eV"}, "hole barrier": {"bar": "missed, with an error in a change of substrate of 0.80 eV, against a bar of 0.40 and 1.71 for predicting no change", "least_change_taken_as_resolved": "0.8 eV"}}, "failed": {"a barrier's change between two metals on one substrate": "an error of 0.44 eV, against a bar of 0.40 and 0.38 for predicting no change", "work of separation": "an error in a change of 1.04 J/m², against a bar of 0.45 and 0.54 for predicting no change"}}, "known_limit": "Against measurements of liquid metals on crystals with a gap, this method's works of separation did worse than predicting no change. They are those of ideal, clean faces, and can be many times the measured ones, above all on diamond, SiC and nitrides. Where a line on other endings gives only their values, their warnings weren't printed. Such an ending may have a field, charge in its bands, next to no gap or rearranged atoms, as about half of those in a test of junctions did.", "warnings": ["Nothing tests whether the two crystals would react, or whether this interface could be grown. Other faces, endings or oxygen contents can give very different values."], "substrate": {"formula": "La2O2Se", "space_group": "P-3m1", "lattice_lengths_A": [4.074, 4.074, 7.153], "face": "(0001)", "cells_in_the_ending": 1, "outer_planes_before_relaxing": "O, La at 0.6 Å, Se at 2.7 Å", "hse06_gap_eV": 3.26, "spin_orbit_coupling_included": true, "bare_ionisation_energy_eV": 4.81, "bare_electron_affinity_eV": 1.55}, "film": {"formula": "TaB2", "space_group": "P6/mmm", "lattice_lengths_A": [3.082, 3.082, 3.31], "face": "(0001)", "cells_in_the_ending": 1, "outer_planes_before_relaxing": "Ta, B₂ at 1.7 Å", "bare_work_function_eV": 4.91}, "fit": "7 cells of TaB₂(0001) on 4 of La₂O₂Se(0001), with [1-540] along [11-20], in 57.5 Å² and 144 atoms; the film is strained by −0.1% and −0.1% in the plane and +0.2% along its normal", "values": {"electron_barrier_eV": 1.02, "hole_barrier_eV": 2.24, "work_of_separation_J_per_m2": 1.84, "shortest_distance_across_A": 2.01, "interface_dipole_eV": 2.34}, "standard_errors": {}, "definitions": {"electron_barrier_eV": "The substrate's conduction edge less the Fermi level.", "hole_barrier_eV": "The Fermi level less the substrate's valence edge.", "work_of_separation_J_per_m2": "The energy to part the interface into two relaxed slabs, with the film still strained.", "shortest_distance_across_A": "The shortest distance between an atom of the substrate and one of the film.", "interface_dipole_eV": "How far joining raises the film's levels against the substrate's, from where a common vacuum level puts them."}, "search": ["the learned potential PET-MAD, with D3's dispersion, relaxed 32 placings of 2 pairs of endings, and has a work of separation of 1.94 J/m² for this one", "La₂O₂Se ends, before relaxing and in one cell of its face, in O, La at 0.6 Å, Se at 2.7 Å", "TaB₂ ends, before relaxing and in one cell of its face, in Ta, B₂ at 1.7 Å"], "other_endings": ["in the same DFT with TaB₂ ending in B₂, Ta at 1.7 Å, which ranks 0.65 J/m² behind: electron barrier 1.30 eV, hole barrier 1.96 eV, dipole +3.48 eV and work of separation 1.12 J/m²"], "bonding": "shortest distance across 2.01 Å (Ta–O, the film's atom first); contacts within 1.17 times their covalent radii and 0.7 Å of both atoms' shortest: Ta–O 10.4 per nm² at 2.01–2.23 Å, Ta–La 5.2 per nm² at 3.64–3.65 Å", "structure": {"cell_A": [[8.148, 0.0, 0.0], [-4.074, 7.056, 0.0], [0.0, 0.0, 48.0]], "symbols": "O La Se La O O La Se La O O La Se La O O La Se La O O La Se La O O La Se La O O La Se La O O La Se La O O La Se La O O La Se La O O La Se La O O La Se La O B B Ta B B Ta B B Ta B B Ta B B Ta B B Ta B B Ta B B Ta B B Ta B B Ta B B Ta B B Ta B B Ta B B Ta B B Ta B B Ta B B Ta B B Ta B B Ta B B Ta B B Ta B B Ta B B Ta B B Ta B B Ta B B Ta B B Ta B B Ta", "substrate_atoms": 60, "positions_from_the_learned_potential_A": [[-0.0, 2.35, 7.38], [2.03, 1.18, 7.92], [-0.0, 0.0, 10.0], [-0.0, 2.35, 12.08], [2.04, 1.18, 12.71], [-0.0, 2.35, 14.48], [2.04, 1.18, 15.11], [0.0, 0.0, 17.17], [-0.0, 2.35, 19.23], [2.04, 1.18, 19.86], [-0.0, 2.35, 21.63], [2.03, 1.18, 22.22], [8.14, 0.0, 24.37], [0.1, 2.25, 26.37], [2.44, 0.97, 27.0], [-2.04, 5.88, 7.38], [-0.0, 4.7, 7.92], [-2.04, 3.53, 10.0], [-2.04, 5.88, 12.08], [-0.0, 4.7, 12.71], [-2.04, 5.88, 14.48], [-0.0, 4.7, 15.11], [-2.04, 3.53, 17.17], [-2.04, 5.88, 19.23], [-0.0, 4.7, 19.86], [-2.04, 5.88, 21.63], [-0.0, 4.71, 22.22], [-1.94, 3.57, 24.31], [-2.18, 5.84, 26.37], [0.0, 4.71, 27.83], [4.07, 2.35, 7.38], [6.11, 1.18, 7.92], [4.07, 0.0, 10.0], [4.07, 2.35, 12.08], [6.11, 1.18, 12.71], [4.07, 2.35, 14.48], [6.11, 1.18, 15.11], [4.07, -0.0, 17.17], [4.07, 2.35, 19.23], [6.11, 1.18, 19.86], [4.07, 2.35, 21.63], [6.11, 1.17, 22.22], [-0.02, 6.96, 24.31], [4.07, 2.35, 26.08], [6.09, 1.6, 26.99], [2.04, 5.88, 7.38], [4.07, 4.7, 7.92], [2.04, 3.53, 10.0], [2.04, 5.88, 12.08], [4.07, 4.7, 12.71], [2.04, 5.88, 14.48], [4.07, 4.7, 15.11], [2.04, 3.53, 17.17], [2.04, 5.88, 19.23], [4.07, 4.7, 19.86], [2.04, 5.88, 21.63], [4.08, 4.71, 22.22], [1.96, 3.6, 24.31], [2.07, 6.02, 26.37], [3.72, 4.47, 27.0], [4.66, 0.67, 40.62], [4.08, 2.35, 40.62], [5.82, 2.01, 38.99], [4.66, 0.67, 37.35], [4.08, 2.35, 37.35], [5.82, 2.02, 35.71], [4.66, 0.67, 34.05], [4.08, 2.35, 34.05], [5.81, 2.01, 32.41], [4.64, 0.69, 30.71], [4.08, 2.35, 30.67], [5.86, 1.89, 28.99], [2.33, 2.69, 40.62], [1.75, 4.36, 40.62], [3.5, 4.03, 38.99], [2.33, 2.69, 37.35], [1.75, 4.37, 37.35], [3.49, 4.03, 35.71], [2.33, 2.69, 34.05], [1.75, 4.37, 34.05], [3.51, 4.02, 32.41], [2.36, 2.69, 30.72], [1.79, 4.36, 30.78], [3.58, 4.12, 28.99], [-2.32, 6.72, 40.62], [1.17, 1.34, 40.62], [2.91, 1.0, 38.99], [-2.33, 6.72, 37.35], [1.17, 1.34, 37.35], [2.91, 1.01, 35.71], [-2.33, 6.72, 34.05], [1.17, 1.34, 34.05], [2.92, 1.02, 32.41], [-2.32, 6.73, 30.77], [1.18, 1.35, 30.77], [2.79, 1.04, 28.99], [0.01, 4.7, 40.62], [-0.58, 6.38, 40.62], [1.17, 6.05, 38.99], [0.0, 4.7, 37.35], [-0.58, 6.38, 37.35], [1.17, 6.05, 35.71], [0.0, 4.7, 34.05], [-0.58, 6.38, 34.05], [1.17, 6.06, 32.39], [0.0, 4.7, 30.86], [-0.59, 6.42, 30.77], [1.12, 5.99, 29.29], [-0.58, 1.68, 40.62], [-1.16, 3.36, 40.62], [0.59, 3.02, 38.99], [-0.58, 1.68, 37.35], [-1.16, 3.36, 37.35], [0.58, 3.02, 35.71], [-0.58, 1.68, 34.05], [-1.16, 3.36, 34.05], [0.59, 3.02, 32.39], [-0.59, 1.68, 30.77], [-1.19, 3.33, 30.77], [0.56, 3.09, 29.29], [2.92, 5.71, 40.62], [6.41, 0.33, 40.62], [-4.07, 7.05, 38.99], [2.91, 5.71, 37.35], [6.4, 0.34, 37.35], [-4.07, 7.06, 35.71], [2.91, 5.71, 34.05], [6.4, 0.34, 34.05], [-4.07, 7.06, 32.41], [2.92, 5.7, 30.77], [6.39, 0.35, 30.77], [-4.07, 7.06, 29.28], [5.24, 3.69, 40.62], [4.66, 5.37, 40.62], [-1.74, 5.04, 38.99], [5.24, 3.7, 37.35], [4.66, 5.38, 37.35], [-1.74, 5.04, 35.71], [5.24, 3.7, 34.05], [4.66, 5.38, 34.05], [-1.75, 5.03, 32.39], [5.23, 3.67, 30.71], [4.65, 5.36, 30.77], [-1.67, 5.02, 29.29]], "relaxed_positions_A": [[-0.0, 2.35, 7.38], [2.03, 1.18, 7.92], [-0.0, 0.0, 10.0], [0.0, 2.35, 12.08], [2.04, 1.18, 12.71], [0.0, 2.35, 14.48], [2.04, 1.18, 15.11], [0.0, 0.0, 17.17], [0.0, 2.35, 19.23], [2.04, 1.18, 19.86], [0.0, 2.35, 21.63], [2.03, 1.18, 22.26], [8.15, 0.0, 24.36], [0.13, 2.22, 26.45], [2.43, 0.97, 27.04], [-2.04, 5.88, 7.38], [-0.0, 4.7, 7.92], [-2.04, 3.53, 10.0], [-2.04, 5.88, 12.08], [0.0, 4.7, 12.71], [-2.04, 5.88, 14.48], [0.0, 4.7, 15.11], [-2.04, 3.53, 17.17], [-2.04, 5.88, 19.23], [0.0, 4.7, 19.86], [-2.04, 5.88, 21.63], [-0.0, 4.7, 22.25], [-1.95, 3.56, 24.31], [-2.21, 5.85, 26.45], [-0.0, 4.69, 27.95], [4.07, 2.35, 7.38], [6.11, 1.18, 7.92], [4.07, 0.0, 10.0], [4.07, 2.35, 12.08], [6.11, 1.18, 12.71], [4.07, 2.35, 14.48], [6.11, 1.18, 15.11], [4.07, 0.0, 17.17], [4.07, 2.35, 19.23], [6.11, 1.18, 19.86], [4.07, 2.35, 21.63], [6.11, 1.17, 22.26], [-0.02, 6.97, 24.32], [4.07, 2.35, 26.12], [6.09, 1.65, 27.04], [2.04, 5.88, 7.38], [4.07, 4.7, 7.92], [2.04, 3.53, 10.0], [2.04, 5.88, 12.08], [4.07, 4.7, 12.71], [2.04, 5.88, 14.48], [4.07, 4.7, 15.11], [2.04, 3.53, 17.17], [2.04, 5.88, 19.23], [4.07, 4.7, 19.86], [2.04, 5.88, 21.63], [4.08, 4.71, 22.26], [1.97, 3.59, 24.31], [2.1, 6.05, 26.45], [3.67, 4.45, 27.05], [4.66, 0.66, 40.72], [4.07, 2.34, 40.72], [5.82, 2.0, 39.09], [4.65, 0.66, 37.45], [4.07, 2.34, 37.45], [5.82, 2.01, 35.81], [4.65, 0.66, 34.15], [4.07, 2.34, 34.15], [5.81, 2.01, 32.51], [4.64, 0.69, 30.8], [4.07, 2.34, 30.74], [5.82, 1.87, 29.02], [2.33, 2.68, 40.72], [1.75, 4.36, 40.72], [3.49, 4.02, 39.09], [2.33, 2.68, 37.45], [1.74, 4.36, 37.45], [3.49, 4.02, 35.81], [2.33, 2.68, 34.15], [1.74, 4.36, 34.15], [3.49, 4.01, 32.51], [2.36, 2.67, 30.79], [1.79, 4.35, 30.84], [3.6, 4.1, 29.04], [-2.33, 6.71, 40.72], [1.16, 1.33, 40.72], [2.91, 1.0, 39.09], [-2.33, 6.71, 37.45], [1.16, 1.33, 37.45], [2.91, 1.0, 35.81], [-2.33, 6.71, 34.15], [1.16, 1.33, 34.15], [2.91, 1.0, 32.52], [-2.33, 6.72, 30.83], [1.18, 1.32, 30.83], [2.81, 1.06, 29.04], [0.0, 4.69, 40.72], [-0.58, 6.37, 40.72], [1.16, 6.04, 39.09], [-0.0, 4.69, 37.45], [-0.58, 6.37, 37.45], [1.16, 6.04, 35.81], [-0.0, 4.69, 34.15], [-0.58, 6.37, 34.15], [1.17, 6.04, 32.51], [0.0, 4.69, 30.94], [-0.59, 6.42, 30.84], [1.1, 5.99, 29.38], [-0.58, 1.67, 40.72], [-1.16, 3.35, 40.72], [0.58, 3.01, 39.09], [-0.58, 1.67, 37.45], [-1.17, 3.35, 37.45], [0.58, 3.01, 35.81], [-0.58, 1.67, 34.15], [-1.17, 3.35, 34.15], [0.58, 3.01, 32.51], [-0.59, 1.66, 30.82], [-1.2, 3.32, 30.85], [0.56, 3.08, 29.4], [2.91, 5.7, 40.72], [6.4, 0.32, 40.72], [-4.08, 7.04, 39.09], [2.91, 5.7, 37.45], [6.4, 0.33, 37.45], [-4.08, 7.05, 35.81], [2.91, 5.7, 34.15], [6.4, 0.33, 34.15], [-4.08, 7.05, 32.52], [2.92, 5.7, 30.82], [6.4, 0.35, 30.82], [-4.07, 7.05, 29.33], [5.24, 3.68, 40.72], [4.66, 5.36, 40.72], [-1.75, 5.03, 39.09], [5.24, 3.69, 37.45], [4.65, 5.37, 37.45], [-1.75, 5.03, 35.81], [5.24, 3.69, 34.15], [4.65, 5.37, 34.15], [-1.74, 5.03, 32.51], [5.21, 3.65, 30.79], [4.64, 5.36, 30.84], [-1.68, 5.01, 29.39]], "largest_force_eV_per_A": 0.008}, "run_times": ["structure search with the learned potential PET-MAD and D3 (144 atoms): 158 s on 16 vCPUs (AMD EPYC).", "r²SCAN+rVV10 potentials and edges of a bulk crystal in our DFT code (5 atoms): 5 s on 16 vCPUs (AMD EPYC).", "HSE06 band edges of a bulk crystal in our DFT code (5 atoms): 7 s on 16 vCPUs (AMD EPYC).", "r²SCAN+rVV10 relaxation of a slab in our DFT code, 5 runs (60 to 144 atoms): 46 to 241 s each on 16 vCPUs (AMD EPYC).", "r²SCAN+rVV10 single point of a slab in our DFT code, 2 runs (144 atoms): 274 to 342 s each on 60 vCPUs (AMD EPYC).", "r²SCAN+rVV10 single point of a slab in our DFT code, 3 runs (60 to 84 atoms): 43 to 245 s each on 16 vCPUs (AMD EPYC)."]}